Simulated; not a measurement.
{"title": "V dissolved in ordered Ti₂CN", "series": ["Guests in ordered Ti₂CN, between the sites", "Guests in ordered Ti₂CN, on the Ti site", "V in conducting nitrides, between the sites", "V in conducting nitrides, on a metal's site"], "method": "Plane-wave PAW DFT in our DFT code, in a neutral periodic cell of the ideal crystal, of fixed size, at 0 K, with no zero-point energy or spin–orbit coupling. The learned potential PET-OMat-S 1.0 proposed starting structures, and gives none of the values. r²SCAN relaxed them with quicker settings: a 2×2×2 k-mesh, a smearing of 0.2 eV, coarser grids, larger cores for a host's late metals, and plane waves that fade out around 390 eV. r²SCAN's energies are single points at those structures, on a 6×6×6 mesh (interpolated from a coarser one) with that cutoff at 510 eV and a search for lower electronic and magnetic states, and are extrapolated from a smearing of 0.1 eV to none. PBEsol, RPBE and optB86b-vdW gave single points on the coarse mesh, with spin only where r²SCAN has moments and with those structures stretched to each one's own lattice, and take r²SCAN's correction for the mesh.", "definitions": "A solution energy is that of putting one guest atom in the crystal, and is positive where that costs energy. The guest comes from body-centred cubic V. A removed host atom joins its own pure element (hexagonal close-packed Ti; diamond; N₂ gas), so energies for different sites aren't for one equilibrium. A relaxation volume is by how much the defect would swell the crystal at a fixed shape (which the bulk modulus also assumes), from the cell's pressure. The strain energy is roughly what that swelling would take off the solution energy, and hasn't been taken off.", "known_errors": "These solution energies haven't been checked against measurements. In tests, a final mesh 1.6 times as dense moved 9 solution energies by 0.03 eV on average (0.9% of their size, and 0.06 eV at most). Cells of twice the size moved 15 solution energies by 0.05 eV on average (1.4% of their size, and 0.19 eV at most). VASP in our DFT code's place moved 9 solution energies by 0.01 eV on average (0.3% of their size, and 0.03 eV at most).", "host": {"name": "ordered Ti₂CN", "structure": "rock salt with C and N in the γ-LiFeO₂ order, as a model of the random alloy", "space_group": "I4_1/amd (141)", "r²SCAN lattice constants, Å": [4.272, 4.272, 8.582], "r²SCAN bulk modulus, GPa": 280, "supercell": "128 sites, at least 12.08 Å from their images", "formation energy, eV per atom": {"r²SCAN": -1.54, "PBEsol": -1.47, "RPBE": -1.24, "optB86b-vdW": -1.49}, "r²SCAN mean Bader charges, e": {"Ti": 1.83, "C": -1.9, "N": -1.76}}, "sites": {"on the Ti site": {"solution energy, eV": {"against pure Ti": {"r²SCAN": 1.33, "PBEsol": 1.25, "RPBE": 1.21, "optB86b-vdW": 1.27}}, "agreement": "r²SCAN, PBEsol, RPBE and optB86b-vdW put it from 1.21 to 1.33 eV, a spread of 9% of r²SCAN's value.", "in r²SCAN": {"guest's nearest atoms' distances, Å": {"C": [2.05, 2.12, 2.12], "N": [2.13, 2.13, 2.22]}, "guest's Bader charge, e": 1.61, "guest's Bader volume, Å³": 8.0, "guest's moment, μB": 0.83, "relaxation volume, Å³": -1.7, "those distances in the perfect crystal, Å": {"C": [2.12, 2.14, 2.14], "N": [2.14, 2.14, 2.17]}, "guest's distance from the site, Å": 0.06, "largest move of a host atom, Å": 0.02, "strain energy of the fixed cell, eV": 0.0, "atoms around the guest (x y z from it, Å)": "C 0.00 0.00 2.05; C 0.00 -2.12 -0.08; C 0.00 2.12 -0.08; N -2.13 0.00 -0.08; N 2.13 0.00 -0.08; N 0.00 0.00 -2.22; Ti 0.00 -2.13 2.04; Ti 0.00 2.13 2.04; Ti -2.13 0.00 2.07; Ti 2.13 0.00 2.07; Ti -2.13 -2.12 -0.10; Ti -2.13 2.12 -0.10; Ti 2.13 -2.12 -0.10; Ti 2.13 2.12 -0.10; Ti 0.00 -2.11 -2.20; Ti 0.00 2.11 -2.20; Ti -2.12 0.00 -2.25; Ti 2.13 0.00 -2.25"}}, "added, as an interstitial": {"solution energy, eV": {"r²SCAN": 7.42, "PBEsol": 7.25, "RPBE": 6.99, "optB86b-vdW": 7.17}, "agreement": "r²SCAN, PBEsol, RPBE and optB86b-vdW put it from 6.99 to 7.42 eV, a spread of 6% of r²SCAN's value.", "in r²SCAN": {"form": "The guest lies off the sites, 0.91 Å from the nearest. Empty or shared site: Ti (0.9 Å from the guest). An atom of Ti (2.0 Å from the guest) lies off the sites, 1.86 Å from an atom of N.", "guest's nearest atoms' distances, Å": {"N": [1.82], "C": [1.86, 2.13, 2.14], "Ti": [1.96, 2.34]}, "guest's Bader charge, e": 1.12, "guest's Bader volume, Å³": 7.9, "guest's moment, μB": 0.0, "relaxation volume, Å³": 19.6, "atoms around the guest (x y z from it, Å)": "N 0.00 -1.70 0.65; C 0.00 0.67 -1.73; Ti 0.00 1.43 1.34; C -1.93 0.67 0.62; C 1.93 0.67 0.62; Ti 0.00 -1.59 -1.71; Ti -2.17 -1.52 0.67; Ti 2.17 -1.52 0.67; Ti -2.14 0.70 -1.57; Ti 2.14 0.70 -1.57; N -2.14 -1.49 -1.55; N 2.14 -1.49 -1.55; N 0.00 0.63 3.05; N 0.00 3.12 0.57; Ti 0.00 -1.49 2.83; Ti 0.00 2.84 -1.55", "strain energy of the fixed cell, eV": 0.27}}}, "run_times": ["r²SCAN relaxation of the perfect supercell, in our DFT code (128 atoms): 63 s on 16 vCPUs (AMD EPYC).", "r²SCAN single points at the full cutoff, on the fine mesh with a search for lower electronic states, and on the coarse mesh, in our DFT code (128 atoms): 909 s on 16 vCPUs (AMD EPYC).", "single points in PBEsol, RPBE, optB86b-vdW, in our DFT code (128 atoms): 143 s on 8 vCPUs (AMD EPYC).", "relaxations of a reference crystal or molecule in each functional, in our DFT code, 10 runs (1 to 8 atoms): 5 to 119 s each on 8 vCPUs (AMD EPYC).", "a search for single sites' forms with the learned potential PET-OMat-S 1.0, which only proposes structures (128 atoms): 58 s on 4 vCPUs (AMD EPYC).", "r²SCAN relaxations of one site, in our DFT code (128 atoms): 500 s on 8 vCPUs (AMD EPYC 9755).", "r²SCAN single points at the full cutoff, on the fine mesh with a search for lower electronic states, and on the coarse mesh, in our DFT code, 4 runs (128 to 129 atoms): 31 to 51 s each on one H100.", "single points in PBEsol, RPBE, optB86b-vdW, in our DFT code, 2 runs (128 to 129 atoms): 20 to 25 s each on one H100.", "a search for forms and paths with the learned potential PET-OMat-S 1.0, which only proposes structures (129 atoms): 892 s on 8 vCPUs (AMD EPYC).", "a stretch of the search for the lowest path, which is many r²SCAN relaxations and elastic bands, in our DFT code (129 atoms): 386 s on one H100."]}